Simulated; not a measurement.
{"material": "Pbam PbZrO₃(001) on P6₃/mmc MgMoN₂(10-12)", "family": "junctions of semiconductors and insulators", "design": {"substrate": "MgMoN2", "film": "PbZrO3", "fit": 1}, "method": "One abrupt interface between two stoichiometric slabs in vacuum, at 0 K, with the film strained to the substrate. Indices are on the axes of each space group's standard setting. Each crystal was relaxed beforehand in r²SCAN+rVV10 in VASP. The learned potential PET-MAD ranked its faces and endings, and with D3 chose the arrangement, and but for magnetic metals and some other magnets set the film's thinning and inner displacements and each slab's far face, which DFT holds as they are. r²SCAN+rVV10 in our DFT code (PAW, 480 eV, dipole correction) relaxed up to 6 Å on each side of the interface, and the same atoms of each slab alone, for up to three pairs of endings. The values are those of the pair with the highest work of separation less the cost of its two cuts, which is the potential's less what the bare slabs gain in DFT. Band edges are those of the unstrained bulk crystals in HSE06, plus any spin–orbit shift from r²SCAN in VASP, lined up by the atoms' potentials in each slab's middle, and followed to the interface along any field there.", "check_against_measurements": {"summary": "The valence offsets were compared with published measurements on 103 pairs, whatever face was measured, and the conduction offsets on 40, many of them derived from measured gaps. They were 0.91 and 0.93 eV off (root mean square). Half of the valence offsets were within 0.38 eV, but 19 missed by over 1 eV, and the worst by 3.9 eV. Sorted afterwards, those with a face that is said to be made neutral by a partly filled plane, or with a warning of a field, did no better than predicting no change, and those with a gap of over 6 eV were about 1.2 eV off. The work and the dipole are unchecked. About a fifth of the library was added after this comparison: most of its magnets, ordered alloys and semimetals, every crystal of over 24 atoms, and those with Pr, Nd or a noble gas.", "properties": {"valence offset": {"bar": "missed, with a mean error in a change of 0.92 eV, against a bar of 0.35 and 1.76 for predicting no change", "least_change_taken_as_resolved": "0.95 eV"}, "conduction offset": {"bar": "missed, with a mean error in a change of 0.70 eV, against a bar of 0.35 and 1.42 for predicting no change", "least_change_taken_as_resolved": "0.95 eV"}}}, "warnings": ["Only those faces of PbZrO₃ that have small cells were tried, so it may have one of lower energy.", "Nothing tests how far the two crystals would react in time, or whether this interface could be grown. Other faces, endings or oxygen contents can give very different values."], "caution": "Some of these results are doubtful; see the notes after them.", "substrate": {"formula": "MgMoN2", "space_group": "P6_3/mmc", "lattice_lengths_A": [2.906, 2.906, 10.504], "face": "(10-12)", "cells_in_the_ending": 1, "outer_planes_before_relaxing": "N, MoN at 1.1 Å, Mg₂N at 1.4 Å, Mo at 1.7 Å", "on_the_relaxed_bare_face": "each element's outermost atom lies at a depth of 0.0 Å for N, 1.0 Å for Mo and 1.0 Å for Mg", "hse06_gap_eV": 1.28, "r2scan_rvv10_gap_without_spin_orbit_coupling_eV": 0.87, "spin_orbit_coupling_included": true, "bare_ionisation_energy_eV": 4.61, "bare_electron_affinity_eV": 3.33}, "film": {"formula": "PbZrO3", "space_group": "Pbam", "lattice_lengths_A": [5.88, 11.804, 8.193], "face": "(001)", "cells_in_the_ending": 1, "outer_planes_before_relaxing": "O₄, Zr₄O₄ at 0.5 Å, Pb₄O₄ at 2.4 Å", "on_the_relaxed_bare_face": "each element's outermost atom lies at a depth of 0.0 Å for O, 0.5 Å for Zr and 2.4 Å for Pb", "note": "The lattice lengths are the unstrained crystal's, and the bare levels the strained film's.", "hse06_gap_eV": 3.53, "r2scan_rvv10_gap_without_spin_orbit_coupling_eV": 3.12, "spin_orbit_coupling_included": true, "bare_ionisation_energy_eV": 5.93, "bare_electron_affinity_eV": 2.4}, "fit": "1 cell of PbZrO₃(001) on 2 of MgMoN₂(10-12), with [100] along [1-210], in 67.7 Å² and 280 atoms; the film is strained by −1.1% and −1.3% in the plane and +1.1% along its normal", "values": {"valence_offset_eV": -2.27, "conduction_offset_eV": -0.01, "work_of_separation_J_per_m2": 2.08, "shortest_distance_across_A": 1.97, "interface_dipole_eV": -0.95, "alignment": "between types I and II, as the two conduction edges are nearly level"}, "standard_errors": {"valence_offset_eV": 0.06, "conduction_offset_eV": 0.06, "interface_dipole_eV": 0.1, "shortest_distance_across_A": 0.02}, "definitions": {"valence_offset_eV": "The film's valence edge less the substrate's.", "conduction_offset_eV": "The film's conduction edge less the substrate's.", "work_of_separation_J_per_m2": "The energy to part the interface into two relaxed slabs, with the film still strained.", "shortest_distance_across_A": "The shortest distance between an atom of the substrate and one of the film.", "interface_dipole_eV": "How far joining raises the film's levels against the substrate's, from where a common vacuum level puts them.", "standard_errors": "Rough allowances for tied endings, a field in a slab, charge in r²SCAN's bands or a semimetal's gap on the k-mesh. They aren't statistical, and leave out the method's own error."}, "search": ["the learned potential PET-MAD, with D3's dispersion, relaxed 30 placings of 3 pairs of endings, and has a work of separation of 2.09 J/m² for this one", "MgMoN₂ ends, before relaxing and in one cell of its face, in N, MoN at 1.1 Å, Mg₂N at 1.4 Å, Mo at 1.7 Å", "PbZrO₃ ends, before relaxing and in one cell of its face, in O₄, Zr₄O₄ at 0.5 Å, Pb₄O₄ at 2.4 Å"], "other_endings": ["in the same DFT with PbZrO₃ ending in Zr₄O₄, O₄ at 0.5 Å, Pb₄O₄ at 2.3 Å, which ranks 0.01 J/m² behind: valence offset −2.38 eV, conduction offset −0.12 eV, dipole −1.14 eV and work of separation 2.08 J/m², with a bare ionisation energy of 5.85 eV for PbZrO₃ and O–Mo nearest across (its joined cell's furthest atom, of O, moved 1.10 Å; less sure, for next to no gap in the joined cell, states deep in a bare slab's gap and the start of a reaction or of mixing)", "in the same DFT with PbZrO₃ ending in Pb₄O₄, Zr₄O₄ at 1.9 Å, O₄ at 2.3 Å, which ranks 1.36 J/m² behind: valence offset −2.22 eV, conduction offset +0.04 eV, dipole −1.54 eV and work of separation 0.72 J/m², with a bare ionisation energy of 5.29 eV for PbZrO₃ and O–Mg nearest across (its joined cell's furthest atom, of Mg, moved 0.62 Å; less sure, for next to no gap in the joined cell and states deep in a bare slab's gap)", "another pair of endings ties with the first, in this ranking or in the potential's alone, so its values could have come first"], "bonding": "shortest distance across 1.97 Å (O–Mo, the film's atom first); contacts within 1.17 times their covalent radii and 0.7 Å of both atoms' shortest: O–Mo 5.9 per nm² at 1.97–2.10 Å, O–Mg 3.0 per nm² at 2.07 Å, Zr–N 7.4 per nm² at 2.14–2.33 Å, Zr–Mg 1.5 per nm² at 2.83 Å", "structure": {"cell_A": [[5.813, 0.0, 0.0], [0.0, 11.648, 0.0], [0.0, 0.0, 60.48]], "symbols": "N Mo N Mg Mg N Mo N N Mo N Mg Mg N Mo N N Mo N Mg Mg N Mo N N Mo N Mg Mg N Mo N N Mo N Mg Mg N Mo N N Mo N Mg Mg N Mo N N Mo N Mg Mg N Mo N N Mo N Mg Mg N Mo N N Mo N Mg Mg N Mo N N Mo N Mg Mg N Mo N N Mo N Mg Mg N Mo N N Mo N Mg Mg N Mo N N Mo N Mg Mg N Mo N N Mo N Mg Mg N Mo N N Mo N Mg Mg N Mo N N Mo N Mg Mg N Mo N N Mo N Mg Mg N Mo N N Mo N Mg Mg N Mo N N Mo N Mg Mg N Mo N N Mo N Mg Mg N Mo N Pb Pb Pb Pb O O O O O O O O Zr Zr Zr Zr O O O O Pb Pb Pb Pb O O O O O O O O Zr Zr Zr Zr O O O O Pb Pb Pb Pb O O O O O O O O Zr Zr Zr Zr O O O O Pb Pb Pb Pb O O O O O O O O Zr Zr Zr Zr O O O O Pb Pb Pb Pb O O O O O O O O Zr Zr Zr Zr O O O O Pb Pb Pb Pb O O O O O O O O Zr Zr Zr Zr O O O O", "substrate_atoms": 160, "positions_from_the_learned_potential_A": [[1.45, 8.85, 6.66], [1.46, 10.31, 7.65], [5.81, 0.19, 7.63], [1.45, 1.77, 7.81], [5.81, 7.7, 7.72], [0.0, 3.38, 8.0], [1.46, 4.8, 8.42], [0.0, 9.61, 8.97], [1.46, 6.78, 9.13], [0.0, 11.52, 9.87], [1.46, 1.38, 10.0], [0.0, 2.89, 10.16], [1.45, 8.72, 10.18], [1.46, 4.5, 10.35], [0.0, 6.05, 10.52], [1.45, 10.71, 11.15], [0.0, 7.92, 11.5], [1.45, 0.94, 12.06], [0.0, 2.47, 12.25], [1.45, 4.03, 12.43], [0.0, 9.86, 12.43], [0.0, 5.6, 12.61], [1.45, 7.13, 12.81], [0.0, 0.14, 13.37], [1.45, 9.02, 13.77], [0.0, 2.03, 14.32], [1.45, 3.56, 14.52], [0.0, 5.12, 14.7], [1.45, 10.95, 14.7], [1.45, 6.69, 14.88], [0.0, 8.22, 15.08], [1.45, 1.23, 15.64], [-0.0, 10.11, 16.04], [1.45, 3.12, 16.59], [0.0, 4.64, 16.79], [1.45, 6.21, 16.97], [0.0, 0.39, 16.97], [-0.0, 7.78, 17.15], [1.45, 9.3, 17.35], [0.0, 2.31, 17.91], [1.45, 11.19, 18.31], [-0.0, 4.2, 18.86], [1.45, 5.73, 19.06], [0.0, 7.3, 19.24], [1.45, 1.47, 19.24], [1.45, 8.86, 19.42], [0.0, 10.39, 19.62], [1.45, 3.4, 20.18], [2.91, 0.63, 20.58], [1.45, 5.29, 21.13], [0.0, 6.82, 21.33], [1.45, 8.39, 21.51], [0.0, 2.56, 21.51], [2.91, 9.95, 21.69], [1.45, 11.48, 21.89], [0.0, 4.49, 22.45], [1.45, 1.72, 22.84], [2.91, 6.38, 23.4], [1.45, 7.91, 23.6], [0.0, 9.47, 23.78], [1.45, 3.65, 23.78], [1.45, 11.04, 23.95], [5.81, 0.91, 24.15], [1.45, 5.59, 24.71], [2.9, 2.78, 25.08], [1.45, 7.5, 25.67], [5.8, 9.01, 25.86], [1.45, 10.57, 26.04], [5.81, 4.74, 26.0], [2.91, 0.46, 26.23], [1.45, 1.96, 26.41], [0.01, 6.7, 26.99], [1.45, 3.84, 27.29], [2.85, 8.57, 27.91], [1.45, 9.99, 28.08], [5.79, 11.61, 28.45], [1.46, 5.71, 28.16], [1.44, 1.58, 28.51], [5.79, 3.14, 28.61], [2.92, 4.95, 29.38], [4.36, 8.85, 6.66], [4.36, 10.31, 7.65], [2.91, 0.19, 7.63], [4.36, 1.77, 7.81], [2.91, 7.7, 7.72], [2.91, 3.38, 8.0], [4.37, 4.8, 8.42], [2.91, 9.61, 8.97], [4.36, 6.78, 9.13], [2.91, 11.52, 9.87], [4.36, 1.38, 10.0], [2.91, 2.89, 10.16], [4.36, 8.72, 10.18], [4.36, 4.5, 10.35], [2.91, 6.05, 10.52], [4.36, 10.71, 11.15], [2.91, 7.92, 11.5], [4.36, 0.94, 12.06], [2.91, 2.47, 12.25], [4.36, 4.03, 12.43], [2.91, 9.86, 12.43], [2.91, 5.6, 12.61], [4.36, 7.13, 12.81], [2.91, 0.14, 13.37], [4.36, 9.02, 13.77], [2.91, 2.03, 14.32], [4.36, 3.56, 14.52], [2.91, 5.12, 14.7], [4.36, 10.95, 14.7], [4.36, 6.69, 14.88], [2.91, 8.22, 15.08], [4.36, 1.23, 15.64], [2.91, 10.11, 16.04], [4.36, 3.12, 16.59], [2.91, 4.64, 16.79], [4.36, 6.21, 16.97], [2.91, 0.39, 16.97], [2.91, 7.78, 17.15], [4.36, 9.3, 17.35], [2.91, 2.31, 17.91], [4.36, 11.19, 18.31], [2.91, 4.2, 18.86], [4.36, 5.73, 19.06], [2.91, 7.3, 19.24], [4.36, 1.47, 19.24], [4.36, 8.86, 19.42], [2.91, 10.39, 19.62], [4.36, 3.4, 20.18], [5.81, 0.63, 20.58], [4.36, 5.29, 21.13], [2.91, 6.82, 21.33], [4.36, 8.39, 21.51], [2.91, 2.56, 21.51], [5.81, 9.95, 21.69], [4.36, 11.48, 21.89], [2.91, 4.49, 22.45], [4.36, 1.72, 22.84], [5.81, 6.38, 23.4], [4.36, 7.91, 23.6], [2.91, 9.47, 23.78], [4.36, 3.65, 23.78], [4.36, 11.04, 23.95], [2.91, 0.91, 24.15], [4.36, 5.59, 24.71], [0.01, 2.78, 25.08], [4.36, 7.5, 25.69], [2.91, 9.01, 25.86], [4.36, 10.56, 26.09], [2.92, 4.74, 26.0], [5.8, 0.46, 26.23], [4.36, 1.99, 26.38], [2.9, 6.7, 26.99], [4.36, 3.87, 27.26], [0.05, 8.56, 27.92], [4.35, 10.03, 28.27], [2.92, 11.63, 28.45], [4.36, 5.86, 28.29], [4.36, 1.61, 28.4], [2.93, 3.13, 28.61], [0.01, 4.97, 29.4], [3.97, 0.97, 53.48], [2.05, 4.24, 53.82], [1.07, 10.22, 53.48], [4.96, 6.95, 53.82], [4.14, 4.91, 53.33], [1.64, 0.76, 53.5], [1.24, 6.27, 53.33], [4.54, 10.43, 53.5], [2.55, 3.02, 51.9], [5.46, 8.16, 51.9], [2.58, 8.73, 51.66], [5.48, 2.45, 51.66], [1.44, 7.02, 51.38], [4.26, 9.88, 51.51], [1.35, 1.31, 51.51], [4.35, 4.16, 51.38], [2.85, 5.66, 50.86], [3.29, 0.13, 51.39], [0.38, 11.05, 51.39], [5.76, 5.52, 50.86], [4.14, 1.16, 49.37], [1.61, 4.18, 49.37], [1.24, 10.02, 49.37], [4.52, 7.0, 49.37], [4.03, 3.67, 49.35], [1.69, 1.46, 49.44], [1.13, 7.51, 49.36], [4.6, 9.72, 49.44], [3.06, 11.56, 47.58], [2.69, 5.45, 47.58], [5.59, 5.73, 47.58], [0.16, 11.27, 47.58], [4.29, 9.96, 47.31], [1.45, 7.05, 47.31], [4.36, 4.13, 47.31], [1.39, 1.22, 47.31], [2.87, 8.51, 47.13], [5.77, 2.67, 47.13], [2.87, 2.68, 46.91], [5.78, 8.5, 46.91], [4.08, 1.26, 45.24], [1.67, 4.11, 45.24], [1.17, 9.93, 45.24], [4.57, 7.08, 45.24], [4.19, 4.5, 45.24], [1.55, 0.85, 45.24], [1.29, 6.68, 45.24], [4.46, 10.33, 45.24], [2.87, 2.68, 43.58], [5.78, 8.5, 43.58], [2.87, 8.5, 43.36], [5.77, 2.67, 43.35], [1.45, 7.05, 43.18], [4.29, 9.96, 43.18], [1.39, 1.22, 43.18], [4.36, 4.13, 43.18], [2.68, 5.44, 42.91], [3.06, 11.56, 42.91], [0.16, 11.27, 42.91], [5.59, 5.74, 42.91], [4.12, 1.18, 41.1], [1.63, 4.17, 41.1], [1.21, 10.0, 41.1], [4.54, 7.01, 41.1], [4.04, 3.78, 41.1], [1.71, 1.58, 41.1], [1.13, 7.4, 41.1], [4.61, 9.6, 41.1], [3.06, 11.56, 39.3], [2.69, 5.45, 39.29], [5.59, 5.73, 39.3], [0.16, 11.27, 39.3], [4.29, 9.96, 39.03], [1.45, 7.05, 39.03], [4.36, 4.13, 39.03], [1.39, 1.22, 39.03], [2.87, 8.51, 38.85], [5.77, 2.67, 38.85], [2.87, 2.68, 38.63], [5.78, 8.5, 38.62], [4.08, 1.26, 36.96], [1.67, 4.11, 36.96], [1.17, 9.93, 36.96], [4.57, 7.08, 36.96], [4.19, 4.5, 36.96], [1.55, 0.85, 36.96], [1.29, 6.68, 36.96], [4.46, 10.33, 36.96], [2.87, 2.68, 35.3], [5.78, 8.5, 35.3], [2.87, 8.59, 35.1], [5.81, 2.61, 35.13], [1.46, 7.11, 34.9], [4.32, 10.03, 34.88], [1.44, 1.17, 34.91], [4.41, 4.07, 34.92], [2.79, 5.54, 34.64], [3.18, 11.64, 34.68], [0.28, 11.14, 34.66], [5.72, 5.66, 34.65], [4.19, 1.32, 32.45], [1.55, 4.18, 33.01], [1.18, 10.02, 32.69], [4.35, 7.03, 33.1], [4.16, 3.59, 32.92], [1.62, 1.31, 32.77], [1.32, 7.7, 32.78], [4.59, 9.75, 32.61], [2.92, 11.35, 30.5], [2.86, 5.72, 31.81], [5.73, 5.71, 31.82], [0.02, 11.32, 30.49], [4.29, 9.76, 30.54], [1.37, 6.81, 30.86], [4.33, 4.4, 30.91], [1.39, 1.21, 30.78], [2.89, 8.26, 30.07], [5.74, 2.66, 30.67], [2.96, 2.63, 30.64], [5.77, 8.26, 30.03]], "relaxed_positions_A": [[1.45, 8.85, 6.66], [1.46, 10.31, 7.65], [5.81, 0.19, 7.63], [1.45, 1.77, 7.81], [5.81, 7.7, 7.72], [0.0, 3.38, 8.0], [1.46, 4.8, 8.42], [0.0, 9.61, 8.97], [1.46, 6.78, 9.13], [0.0, 11.52, 9.87], [1.46, 1.38, 10.0], [0.0, 2.89, 10.16], [1.45, 8.72, 10.18], [1.46, 4.5, 10.35], [0.0, 6.05, 10.52], [1.45, 10.71, 11.15], [0.0, 7.92, 11.5], [1.45, 0.94, 12.06], [0.0, 2.47, 12.25], [1.45, 4.03, 12.43], [0.0, 9.86, 12.43], [0.0, 5.6, 12.61], [1.45, 7.13, 12.81], [0.0, 0.14, 13.37], [1.45, 9.02, 13.77], [0.0, 2.03, 14.32], [1.45, 3.56, 14.52], [0.0, 5.12, 14.7], [1.45, 10.95, 14.7], [1.45, 6.69, 14.88], [0.0, 8.22, 15.08], [1.45, 1.23, 15.64], [0.0, 10.11, 16.04], [1.45, 3.12, 16.59], [0.0, 4.64, 16.79], [1.45, 6.21, 16.97], [0.0, 0.39, 16.97], [0.0, 7.78, 17.15], [1.45, 9.3, 17.35], [0.0, 2.31, 17.91], [1.45, 11.19, 18.31], [0.0, 4.2, 18.86], [1.45, 5.73, 19.06], [0.0, 7.3, 19.24], [1.45, 1.47, 19.24], [1.45, 8.86, 19.42], [0.0, 10.39, 19.62], [1.45, 3.4, 20.18], [2.91, 0.63, 20.58], [1.45, 5.29, 21.13], [0.0, 6.82, 21.33], [1.45, 8.39, 21.51], [0.0, 2.56, 21.51], [2.91, 9.95, 21.69], [1.45, 11.48, 21.89], [0.0, 4.49, 22.45], [1.45, 1.72, 22.84], [2.91, 6.38, 23.4], [1.45, 7.91, 23.6], [0.0, 9.47, 23.78], [1.45, 3.65, 23.78], [1.45, 11.04, 23.95], [5.81, 0.91, 24.15], [1.46, 5.59, 24.71], [2.9, 2.79, 25.1], [1.45, 7.49, 25.67], [5.81, 9.01, 25.87], [1.46, 10.59, 26.04], [5.81, 4.74, 26.01], [2.91, 0.48, 26.24], [1.46, 1.99, 26.43], [0.01, 6.72, 27.0], [1.45, 3.87, 27.32], [2.78, 8.57, 27.99], [1.44, 10.05, 28.06], [5.79, 11.63, 28.44], [1.47, 5.71, 28.18], [1.44, 1.6, 28.56], [5.76, 3.14, 28.65], [2.93, 4.95, 29.39], [4.36, 8.85, 6.66], [4.36, 10.31, 7.65], [2.91, 0.19, 7.63], [4.36, 1.77, 7.81], [2.91, 7.7, 7.72], [2.91, 3.38, 8.0], [4.37, 4.8, 8.42], [2.91, 9.61, 8.97], [4.36, 6.78, 9.13], [2.91, 11.52, 9.87], [4.36, 1.38, 10.0], [2.91, 2.89, 10.16], [4.36, 8.72, 10.18], [4.36, 4.5, 10.35], [2.91, 6.05, 10.52], [4.36, 10.71, 11.15], [2.91, 7.92, 11.5], [4.36, 0.94, 12.06], [2.91, 2.47, 12.25], [4.36, 4.03, 12.43], [2.91, 9.86, 12.43], [2.91, 5.6, 12.61], [4.36, 7.13, 12.81], [2.91, 0.14, 13.37], [4.36, 9.02, 13.77], [2.91, 2.03, 14.32], [4.36, 3.56, 14.52], [2.91, 5.12, 14.7], [4.36, 10.95, 14.7], [4.36, 6.69, 14.88], [2.91, 8.22, 15.08], [4.36, 1.23, 15.64], [2.91, 10.11, 16.04], [4.36, 3.12, 16.59], [2.91, 4.64, 16.79], [4.36, 6.21, 16.97], [2.91, 0.39, 16.97], [2.91, 7.78, 17.15], [4.36, 9.3, 17.35], [2.91, 2.31, 17.91], [4.36, 11.19, 18.31], [2.91, 4.2, 18.86], [4.36, 5.73, 19.06], [2.91, 7.3, 19.24], [4.36, 1.47, 19.24], [4.36, 8.86, 19.42], [2.91, 10.39, 19.62], [4.36, 3.4, 20.18], [5.81, 0.63, 20.58], [4.36, 5.29, 21.13], [2.91, 6.82, 21.33], [4.36, 8.39, 21.51], [2.91, 2.56, 21.51], [5.81, 9.95, 21.69], [4.36, 11.48, 21.89], [2.91, 4.49, 22.45], [4.36, 1.72, 22.84], [5.81, 6.38, 23.4], [4.36, 7.91, 23.6], [2.91, 9.47, 23.78], [4.36, 3.65, 23.78], [4.36, 11.04, 23.96], [2.91, 0.91, 24.15], [4.36, 5.59, 24.72], [0.01, 2.79, 25.09], [4.36, 7.49, 25.69], [2.91, 9.01, 25.88], [4.36, 10.56, 26.13], [2.91, 4.73, 26.01], [5.82, 0.47, 26.23], [4.37, 1.99, 26.38], [2.9, 6.72, 27.01], [4.38, 3.88, 27.29], [0.12, 8.59, 27.95], [4.35, 10.07, 28.29], [2.92, 11.65, 28.45], [4.37, 5.86, 28.31], [4.37, 1.63, 28.41], [2.98, 3.13, 28.63], [0.02, 5.09, 29.49], [3.88, 0.99, 53.51], [1.97, 4.26, 53.86], [0.98, 10.24, 53.52], [4.87, 6.97, 53.86], [4.05, 4.93, 53.37], [1.55, 0.78, 53.53], [1.15, 6.29, 53.37], [4.45, 10.45, 53.53], [2.46, 3.04, 51.94], [5.37, 8.18, 51.94], [2.49, 8.75, 51.7], [5.39, 2.47, 51.69], [1.35, 7.04, 51.42], [4.17, 9.9, 51.55], [1.26, 1.33, 51.55], [4.26, 4.18, 51.42], [2.76, 5.68, 50.89], [3.2, 0.15, 51.42], [0.3, 11.07, 51.42], [5.67, 5.54, 50.9], [4.05, 1.18, 49.41], [1.52, 4.2, 49.41], [1.15, 10.04, 49.41], [4.43, 7.03, 49.41], [3.95, 3.69, 49.39], [1.61, 1.48, 49.47], [1.04, 7.53, 49.39], [4.52, 9.74, 49.48], [2.97, 11.58, 47.61], [2.6, 5.47, 47.61], [5.5, 5.75, 47.61], [0.07, 11.29, 47.62], [4.2, 9.98, 47.35], [1.37, 7.07, 47.35], [4.27, 4.15, 47.35], [1.3, 1.24, 47.34], [2.78, 8.53, 47.17], [5.68, 2.69, 47.17], [2.78, 2.7, 46.94], [5.69, 8.52, 46.94], [3.99, 1.28, 45.28], [1.58, 4.13, 45.28], [1.08, 9.95, 45.28], [4.49, 7.1, 45.28], [4.11, 4.52, 45.28], [1.46, 0.87, 45.28], [1.2, 6.7, 45.28], [4.37, 10.35, 45.28], [2.78, 2.7, 43.62], [5.69, 8.52, 43.61], [2.79, 8.52, 43.39], [5.68, 2.69, 43.39], [1.37, 7.07, 43.21], [4.2, 9.98, 43.21], [1.3, 1.25, 43.21], [4.27, 4.15, 43.21], [2.59, 5.46, 42.94], [2.98, 11.58, 42.94], [0.07, 11.29, 42.95], [5.5, 5.76, 42.95], [4.03, 1.2, 41.14], [1.54, 4.2, 41.14], [1.12, 10.02, 41.14], [4.45, 7.03, 41.14], [3.95, 3.8, 41.14], [1.62, 1.6, 41.14], [1.05, 7.42, 41.14], [4.52, 9.62, 41.14], [2.97, 11.58, 39.33], [2.6, 5.47, 39.33], [5.5, 5.75, 39.33], [0.07, 11.29, 39.33], [4.2, 9.98, 39.06], [1.37, 7.07, 39.06], [4.27, 4.15, 39.06], [1.3, 1.24, 39.06], [2.78, 8.53, 38.89], [5.68, 2.69, 38.88], [2.78, 2.7, 38.66], [5.69, 8.52, 38.66], [3.99, 1.28, 37.0], [1.58, 4.13, 37.0], [1.08, 9.95, 37.0], [4.49, 7.1, 36.99], [4.11, 4.52, 37.0], [1.46, 0.87, 37.0], [1.2, 6.7, 37.0], [4.37, 10.35, 37.0], [2.78, 2.7, 35.33], [5.69, 8.52, 35.33], [2.76, 8.64, 35.08], [5.71, 2.59, 35.12], [1.35, 7.12, 34.91], [4.25, 10.03, 34.91], [1.37, 1.17, 34.94], [4.34, 4.1, 34.97], [2.69, 5.55, 34.68], [3.16, 11.7, 34.73], [0.25, 11.13, 34.68], [5.58, 5.72, 34.73], [4.12, 1.31, 32.64], [1.55, 4.13, 33.06], [1.15, 9.95, 32.76], [4.18, 7.05, 33.11], [4.02, 3.59, 32.98], [1.64, 1.33, 32.81], [1.18, 7.66, 32.81], [4.55, 9.76, 32.64], [2.88, 11.34, 30.5], [2.71, 5.68, 31.79], [5.58, 5.69, 31.96], [0.01, 11.32, 30.49], [4.3, 9.85, 30.55], [1.14, 6.62, 30.84], [4.3, 4.36, 30.92], [1.38, 1.22, 30.8], [2.96, 8.24, 29.92], [5.76, 2.7, 30.7], [2.96, 2.62, 30.65], [5.73, 8.23, 29.98]], "largest_force_eV_per_A": 0.055}, "notes_on_the_results": {"warnings": ["Alone, the slab of MgMoN₂ has states deep in its gap, as a face that isn't fully reconstructed does. Its bare levels, the dipole and the work may therefore be far from a real surface's, and so may the line-up where the crystals hardly bond.", "The joined cell has next to no gap in r²SCAN, so the offsets depend on how the states there are filled."]}, "run_times": ["structure search with the learned potential PET-MAD and D3 (280 atoms): 549 s on 16 vCPUs (Intel Xeon).", "r²SCAN+rVV10 potentials and edges of a bulk crystal in our DFT code, 2 runs (8 to 40 atoms): 4 to 16 s each on 16 vCPUs (AMD EPYC, Intel Xeon).", "HSE06 band edges of a bulk crystal in our DFT code (8 atoms): 5 s on 16 vCPUs (AMD EPYC).", "HSE06 band edges of a bulk crystal in our DFT code (40 atoms): 50 s on 60 vCPUs (AMD EPYC).", "r²SCAN+rVV10 relaxation of a slab in our DFT code, 10 runs (120 to 280 atoms): 152 to 4,138 s each on 16 vCPUs (AMD EPYC, Intel Xeon).", "r²SCAN+rVV10 single point of a slab in our DFT code, 7 runs (120 to 280 atoms): 71 to 916 s each on 16 vCPUs (AMD EPYC, Intel Xeon)."]}